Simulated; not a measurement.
{"property": "capture of carriers at a defect's level", "host": "crystalline InGaZnO₄, with Ga and Zn ordered in rows", "formula": "InGaZnO4", "space_group": "P2/m", "defect": "Si on a site of Ga next to a vacancy of Ga", "symbol": "Si_Ga–v_Ga", "level": "(0/-1)", "method": "Every value is calculated by DFT, and not measured, in a plane-wave PAW program. The cell has 168 sites, on r²SCAN's lattice. Each charge's start came from a search of many sites, shapes and spins in r²SCAN and HSE06, on an earlier build. HSE06 relaxed those starts. To find two states that a downhill path joins, one charge's structure is then given the other charge and relaxed. There is no spin–orbit coupling, dispersion term, vibrational entropy or narrowing of the gap by vibrations.", "no_result_in_HSE06": "When the lowest Si_Ga–v_Ga(0) was given an electron, a carrier stayed spread over the cell as it relaxed. When the lowest Si_Ga–v_Ga(-1) was given a hole, it relaxed to a state 1.41 eV above the lowest Si_Ga–v_Ga(0). No two localised states with their level in the gap were obtained. So it has no curves, which doesn't show that the real defect lacks this level.", "run_times": ["HSE06 relaxation and search for lower electronic states in the DFT code, 4 runs (167 atoms): 39 to 83 s each on one H100."]}